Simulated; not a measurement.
{"formula": "CmTeF", "space_group": "P4/nmm", "property": "effective masses", "method": {"name": "r²SCAN without spin–orbit coupling or phonons, as the bare bands' conductivity masses, averaged over each edge's carriers at 300 K", "program": "The DFT code and BoltzTraP2 26.3.1", "known_error": "We have no test on magnets or on f bands, whose masses depend strongly on the functional."}, "notes": ["A carrier's mass is the harmonic mean over directions.", "The distance to the next band is the least at one k-point, among the states within 0.1 eV of the edge.", "The masses are averaged over magnetic domains.", "The moments are held in their order, which a real crystal may have lost at 300 K. Another order, even of nearly the same energy, can halve or double a heavy mass.", "In reality an actinide's 5f bands are much changed by spin–orbit coupling and by correlation, which are left out, so the figures for any edge that is made of them are only a rough guide.", "The remaining notes are on the crystal's structure and ground state.", "Nearly all the compounds of Cm from which the hull is built are copies of like elements' compounds, so a missing competing phase is likelier than usual.", "With spin–orbit coupling a gap in r²SCAN is usually too narrow, so it needn't be nearer the real one than the gap without.", "r²SCAN can choose the wrong magnetic order, or give one to a crystal that really has none."], "values": {"electron_mass_mₑ": 0.54, "electron_masses_by_direction_mₑ": {"in the ab plane": 0.41, "along c": 1.5}, "electron_density_of_states_mass_mₑ": 0.6, "effective_density_of_conduction_states_at_300_K_per_cm3": 1.2e+19, "distance_to_the_next_conduction_band_of_its_spin_eV": 0.4, "hole_mass_mₑ": 0.54, "hole_masses_by_direction_mₑ": {"in the ab plane": 0.37, "along c": 7.9}, "hole_density_of_states_mass_mₑ": 1.2, "effective_density_of_valence_states_at_300_K_per_cm3": 3.2e+19, "distance_to_the_next_valence_band_of_its_spin_eV": 0.01}, "structure": {"origin_choice": 2, "cell": {"a": 4.175, "c": 7.591}, "sites": [["Cm", "2c", 0.25, 0.25, 0.1989], ["Te", "2c", 0.25, 0.25, 0.6461], ["F", "2a", 0.75, 0.25, 0]], "relaxed_in": "r²SCAN", "starting_structure": "a guess, made by putting other elements into another crystal's structure, with its cell estimated from like compounds, by learned potentials and a fit to DFT's volumes"}, "ground_state": {"method": "r²SCAN", "program": "dft", "energy_above_hull_meV_per_atom": 48, "magnetic_order": "antiferromagnetic"}, "notes_on_the_results": {"notes": ["The magnetic cell is twice as large as the crystal's primitive cell. That folds the bands, so the next band can be the same one, brought from another wavevector.", "The remaining notes are on the crystal's structure and ground state.", "At its size, the gap in r²SCAN is typically 20 to 40% too narrow, by our tests, and can be under half the real one."]}, "run_times": {"this_property": ["r²SCAN single point with band energies, 7 runs (12 atoms, 192 k-points, spin-polarised): from 36 s (bands at 59 k-points) to 2.2 min (bands at 255 k-points) on 16 vCPUs (Intel Xeon), summing to 9.7 min.", "BoltzTraP2, band interpolation and Boltzmann transport (12 atoms, 10 bands, 800 irreducible k-points): 35 s on 4 vCPUs (AMD EPYC).", "Together these used 2.6 vCPU-hours."]}}